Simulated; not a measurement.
{"series": "Core-level shifts of the host's atoms around a guest on a site of Zr next to Ga on a site of Zr in monoclinic ZrO₂", "what_changes": "the guest and the charge, and with them at times the shape or the kind of site", "about": "These values are gathered from the members' own records, and the series may have further members that aren't given here. A pair of members is compared in the methods that have both. The methods disagree on it if two put it in opposite orders, each by more than any stated margin, and it's otherwise too close to tell if one is within that margin. Signs are counted likewise. A percentage is null where the mean size is within the margin. Agreement between methods doesn't show that they're right.", "quantities": [{"quantity": "the O 1s shift of any O that is bonded to H, or else of the defect's own O, or else of the one whose bonds it changes most, or if our count of bonds finds none, of the one within 5.5 Å that has the largest initial-state shift, against its own site in the perfect crystal (or, if it's on none, the mean of the sites), in eV", "methods_and_checks": ["Each is a ΔSCF shift in VASP, with a whole core hole, on r²SCAN's structure in a cell of 144 sites, and is positive for a higher binding energy. A small v is a vacancy. This method missed its lab check: r²SCAN's shifts of hosts' atoms were a mean 56% off those measured for the same bonds at surfaces, at interfaces and in films, mostly too large at charged defects and too small at neutral ones, and its shifts of guests were 89% off. That of Si–H in silicon had the wrong sign, and no metal's line was checked."], "members": [{"member": "Al_Zr–Ga_Zr(-2)", "note": "The O is on or near a site of its own, 1.9 Å from the nearest part of the defect, and has 1 Al at 1.92 Å and 2 Zr at 2.13 to 2.17 Å.", "r²SCAN": -0.89, "HSE06": -0.97, "PBEsol": -0.87}, {"member": "Al_Zr–Ga_Zr(0)", "note": "The O is on or near a site of its own, 1.9 Å from the nearest part of the defect, and has 1 O at 1.50 Å and 1 Al at 1.86 Å.", "r²SCAN": 2.08, "HSE06": 2.22, "PBEsol": 1.91}, {"member": "Ga_Zr–Ga_Zr(-2)", "note": "The O is on or near a site of its own, 2.0 Å from the nearest part of the defect, and has 1 Ga at 1.96 Å and 2 Zr at 2.14 to 2.17 Å.", "r²SCAN": -0.79, "HSE06": -0.87, "PBEsol": -0.77}, {"member": "Ga_Zr–Ga_Zr(0)", "note": "The O is on or near a site of its own, 1.9 Å from the nearest part of the defect, and has 1 O at 1.50 Å, 1 Ga at 1.91 Å and 1 Zr at 2.78 Å.", "r²SCAN": 2.31, "HSE06": 2.45, "PBEsol": 2.16}], "agreement": {"margin": 0.1, "all methods": {"on_each_member's_sign": {"agree": 4, "disagree": 0}, "on_each_pair's_order": {"agree": 5, "disagree": 0, "too_close_to_tell": 1}}, "HSE06 against r²SCAN": {"on_each_member's_sign": {"agree": 4, "disagree": 0}, "on_each_pair's_order": {"agree": 5, "disagree": 0, "too_close_to_tell": 1}, "mean_difference": 0.03, "mean_absolute_difference_as_percent_of_the_mean_size": 7.2, "mean_absolute_difference_in_changes_between_members_as_percent_of_their_mean_size": 7.1}, "PBEsol against r²SCAN": {"on_each_member's_sign": {"agree": 4, "disagree": 0}, "on_each_pair's_order": {"agree": 5, "disagree": 0, "too_close_to_tell": 1}, "mean_difference": -0.07, "mean_absolute_difference_as_percent_of_the_mean_size": 5.9, "mean_absolute_difference_in_changes_between_members_as_percent_of_their_mean_size": 5.9}}}]}